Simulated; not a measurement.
{"formula": "Ca3Pt7Al2", "space_group": "R-3m", "property": "plasma frequency and Fermi velocity", "method": {"name": "r²SCAN", "program": "The DFT code and BoltzTraP2 26.3.1", "known_error": "In our tests on 28 metals, its plasma frequencies missed the measured ones by 13% in the median and were mostly too high, most of all in the magnets Fe and FeSn, at 1.7 and 2.6 times the measured."}, "notes": ["BoltzTraP2 interpolated the bands from 290 irreducible k-points. The sums over the Fermi surface are at 300 K, without spin–orbit coupling. The plasma frequency is Drude's, unscreened. All electrons are taken to have one mean free path λ, which isn't calculated. Correlations that make electrons heavier are left out."], "structure": {"cell": {"a": 5.528, "c": 24.8}, "sites": [["Ca", "3a", 0, 0, 0], ["Ca", "6c", 0, 0, 0.1401], ["Pt", "3b", 0, 0, 0.5], ["Pt", "18h", 0.166, 0.834, 0.2558], ["Al", "6c", 0, 0, 0.3338]], "relaxed_in": "r²SCAN", "starting_structure": "a guess, made by putting other elements into another crystal's structure, and relaxing or resizing it with learned potentials"}, "values": {"plasma_frequency_eV": 2.98, "rms_fermi_velocity_1e5_m_per_s": 4.07, "resistivity_times_mean_free_path_1e-16_ohm_m2": 24.5, "lowest_plasma_frequency_eV": 2.8, "highest_plasma_frequency_eV": 3.3, "resistivity_times_mean_free_path_along_best_axis_1e-16_ohm_m2": 20.1, "resistivity_times_mean_free_path_along_worst_axis_1e-16_ohm_m2": 27.6}, "ground_state": {"method": "r²SCAN", "program": "dft", "energy_above_hull_meV_per_atom": 5, "magnetic_order": "none"}, "notes_on_the_results": {"notes": ["The plasma frequency is 2.80 eV in the ab plane and 3.30 along c, with a root mean square of 2.98. On their own k-mesh, these sums have 0.37 states per eV and atom at the Fermi level.", "The resistivity times λ is 27.6 × 10⁻¹⁶ Ω m² in the ab plane and 20.1 along c, with a harmonic mean of 24.5."]}, "run_times": {"this_property": ["r²SCAN single point with band energies (12 atoms, 196 k-points, bands at 48 k-points): 20 s on 4 vCPUs (AMD EPYC).", "r²SCAN single point with band energies, 4 runs (12 atoms, 196 k-points): from 16 s (bands at 132 k-points) to 27 s (bands at 320 k-points) on 16 vCPUs (AMD EPYC), summing to 92 s.", "BoltzTraP2, band interpolation and Boltzmann transport, 3 runs (12 atoms): from 6 s (6 bands, 48 irreducible k-points) to 10 s (7 bands, 290 irreducible k-points) on 4 vCPUs (AMD EPYC), summing to 24 s.", "Together these used 27 vCPU-minutes."]}}